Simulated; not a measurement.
{"series": "Crystals of C and Ti", "what_changes": "the composition, and with it the structure", "about": "These values are gathered from the members' own records, and the series may have further members that aren't given here. A pair of members is compared in the methods that have both. The methods disagree on it if two put it in opposite orders, each by more than any stated margin, and it's otherwise too close to tell if one is within that margin. Signs are counted likewise. A percentage is null where the mean size is within the margin. Agreement between methods doesn't show that they're right.", "quantities": [{"quantity": "the static energy of formation from the elements, in eV an atom", "methods_and_checks": ["Plane-wave PAW DFT, with no Hubbard U or spin–orbit coupling. rev-vdW-DF2 made the structures, and the other functionals are single points on those. Each energy had a search for lower electronic states, and is extrapolated to no smearing. optB88-vdW is close kin to rev-vdW-DF2, so their agreement shows little, and RPBE has no dispersion, which leaves layered and molecular crystals strained or unbound. C is counted from graphite. This sort of solid hasn't been checked against measurements here."], "members": [{"member": "TiC in Fm-3m (225)", "rev-vdW-DF2": -0.933, "r²SCAN+rVV10": -1.021, "optB88-vdW": -0.937, "RPBE": -0.8}, {"member": "Ti8C5 in R-3m (166)", "rev-vdW-DF2": -0.8, "r²SCAN+rVV10": -0.877, "optB88-vdW": -0.796, "RPBE": -0.726}, {"member": "Ti2C in Fd-3m (227)", "rev-vdW-DF2": -0.703, "r²SCAN+rVV10": -0.772, "optB88-vdW": -0.697, "RPBE": -0.651}], "agreement": {"margin": 0.01, "all methods": {"on_each_member's_sign": {"agree": 3, "disagree": 0}, "on_each_pair's_order": {"agree": 3, "disagree": 0}}, "r²SCAN+rVV10 against rev-vdW-DF2": {"on_each_member's_sign": {"agree": 3, "disagree": 0}, "on_each_pair's_order": {"agree": 3, "disagree": 0}, "mean_difference": -0.078, "mean_absolute_difference_as_percent_of_the_mean_size": 9.6, "mean_absolute_difference_in_changes_between_members_as_percent_of_their_mean_size": 8.3}, "optB88-vdW against rev-vdW-DF2": {"on_each_member's_sign": {"agree": 3, "disagree": 0}, "on_each_pair's_order": {"agree": 3, "disagree": 0}, "mean_difference": 0.002, "mean_absolute_difference_as_percent_of_the_mean_size": 0.6, "mean_absolute_difference_in_changes_between_members_as_percent_of_their_mean_size": 4.3}, "RPBE against rev-vdW-DF2": {"on_each_member's_sign": {"agree": 3, "disagree": 0}, "on_each_pair's_order": {"agree": 3, "disagree": 0}, "mean_difference": 0.0863, "mean_absolute_difference_as_percent_of_the_mean_size": 10.6, "mean_absolute_difference_in_changes_between_members_as_percent_of_their_mean_size": 35.2}}}]}